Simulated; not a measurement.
{"material": "P6/mmm TaB₂(10-11) on I4₁/amd TbPO₄(100)", "family": "metals on semiconductors and insulators", "design": {"substrate": "TbPO4", "film": "TaB2", "fit": 1}, "method": "One abrupt interface between two stoichiometric slabs in vacuum, at 0 K, with the film strained to the substrate. Indices are on the axes of each space group's standard setting. Each crystal was relaxed beforehand in r²SCAN+rVV10 in VASP. The learned potential PET-MAD ranked its faces and endings, and with D3 chose the arrangement, and but for magnetic metals and some other magnets set the film's thinning and inner displacements and each slab's far face, which DFT holds as they are. r²SCAN+rVV10 in our DFT code (PAW, 480 eV, dipole correction) relaxed up to 6 Å on each side of the interface, and the same atoms of each slab alone, for up to three pairs of endings. The values are those of the pair with the highest work of separation less the cost of its two cuts, which is the potential's less what the bare slabs gain in DFT. Band edges are those of the unstrained bulk crystals in HSE06, plus any spin–orbit shift from r²SCAN in VASP, lined up by the atoms' potentials in each slab's middle, and followed to the interface along any field there.", "check_against_measurements": {"summary": "The barriers were compared with published measurements on 249 pairs, whatever face was measured and with a pair's two barriers related by its measured gap, and were 0.45 eV off for electrons and 0.53 for holes (root mean square), with the largest misses on wide gaps. Their differences between two substrates under one metal beat predicting none, though for electrons only narrowly without the gaps of over 5 eV, but those between two metals on one substrate didn't: they were 0.44 eV off against 0.38, though 70% of those measured at 0.2 eV or more had the right sign. The works were compared with those of 62 pairs, mostly from liquid drops on ceramics or glass and then raised by 28% (the median by which the solid metals' calculated surface energies exceed their liquids' measured surface tensions), and were 0.76 J/m² too high on average, most of all on nitrides, SiC and diamond, and their differences were worse than predicting none (1.04 against 0.54 J/m²). The dipole is unchecked. Where two metals' barriers were calculated to differ by 0.65 eV or more, the measured difference was typically a third of that, so a ranking of metals is the calculation's, and may not hold in real contacts. The 25 electron barriers that were calculated at 0.6 eV or less, with 1.5 eV or more for holes, were 0.5 eV too low on average. About a fifth of the library was added after this comparison: most of its magnets, ordered alloys and semimetals, every crystal of over 24 atoms, and those with Pr, Nd or a noble gas. Eleven electron barriers with those metals, seven of them Cr's, were then 0.77 eV off, or 0.43 without Cr on BN, which was 2.2 eV too low. Three more were stopped unfinished.", "properties": {"electron barrier": {"bar": "missed, with an error in a change of substrate of 0.63 eV, against a bar of 0.40 and 1.31 for predicting no change", "least_change_taken_as_resolved": "0.65 eV"}, "hole barrier": {"bar": "missed, with an error in a change of substrate of 0.80 eV, against a bar of 0.40 and 1.71 for predicting no change", "least_change_taken_as_resolved": "0.8 eV"}}, "failed": {"a barrier's change between two metals on one substrate": "an error of 0.44 eV, against a bar of 0.40 and 0.38 for predicting no change", "work of separation": "an error in a change of 1.04 J/m², against a bar of 0.45 and 0.54 for predicting no change"}}, "known_limit": "Against measurements of liquid metals on crystals with a gap, this method's works of separation did worse than predicting no change. They are those of ideal, clean faces, and can be many times the measured ones, above all on diamond, SiC and nitrides. Where our DFT code holds a lanthanide's 4f shell in the core, it uses pslibrary's PAW files with an added f projector. That projector was set by agreement with VASP, so a repeat in VASP isn't wholly independent.", "warnings": ["The 4f electrons of Tb are held in the core, as for a trivalent atom, by pslibrary's PAW files with an added f projector that was set by agreement with VASP.", "Nothing tests how far the two crystals would react in time, or whether this interface could be grown. Other faces, endings or oxygen contents can give very different values."], "substrate": {"formula": "TbPO4", "space_group": "I4_1/amd", "lattice_lengths_A": [6.882, 6.882, 6.04], "face": "(100)", "cells_in_the_ending": 1, "outer_planes_before_relaxing": "O₂, Tb₂P₂O₄ at 1.2 Å, O₂ at 2.4 Å", "on_the_relaxed_bare_face": "each element's outermost atom lies at a depth of 0.0 Å for O, 1.1 Å for P and 1.2 Å for Tb", "hse06_gap_eV": 7.91, "r2scan_rvv10_gap_without_spin_orbit_coupling_eV": 6.7, "spin_orbit_coupling_included": true, "bare_ionisation_energy_eV": 8.78, "bare_electron_affinity_eV": 0.87}, "film": {"formula": "TaB2", "space_group": "P6/mmm", "lattice_lengths_A": [3.082, 3.082, 3.31], "face": "(10-11)", "cells_in_the_ending": 1, "outer_planes_before_relaxing": "B, Ta at 0.3 Å, B at 0.7 Å, B at 2.1 Å", "on_the_relaxed_bare_face": "each element's outermost atom lies at a depth of 0.0 Å for B and 0.4 Å for Ta", "note": "The lattice lengths are the unstrained crystal's, and the bare levels the strained film's.", "bare_work_function_eV": 4.54}, "fit": "6 cells of TaB₂(10-11) on 2 of TbPO₄(100), with [2-1-1-3] along [01-1], in 83.1 Å² and 252 atoms; the film is strained by +4.8% and +0.9% in the plane and −1.0% along its normal", "values": {"electron_barrier_eV": 3.43, "hole_barrier_eV": 4.48, "work_of_separation_J_per_m2": 0.84, "shortest_distance_across_A": 1.57, "interface_dipole_eV": 0.24}, "standard_errors": {}, "definitions": {"electron_barrier_eV": "The substrate's conduction edge less the Fermi level.", "hole_barrier_eV": "The Fermi level less the substrate's valence edge.", "work_of_separation_J_per_m2": "The energy to part the interface into two relaxed slabs, with the film still strained.", "shortest_distance_across_A": "The shortest distance between an atom of the substrate and one of the film.", "interface_dipole_eV": "How far joining raises the film's levels against the substrate's, from where a common vacuum level puts them."}, "search": ["the learned potential PET-MAD, with D3's dispersion, relaxed 32 placings, and has a work of separation of 0.91 J/m² for this one", "TbPO₄ ends, before relaxing and in one cell of its face, in O₂, Tb₂P₂O₄ at 1.2 Å, O₂ at 2.4 Å", "TaB₂ ends, before relaxing and in one cell of its face, in B, Ta at 0.3 Å, B at 0.7 Å, B at 2.1 Å", "the potential has no spin, and was given Y in place of Tb"], "other_endings": [], "bonding": "shortest distance across 1.57 Å (B–O, the film's atom first); contacts within 1.17 times their covalent radii and 0.7 Å of both atoms' shortest: B–O 1.2 per nm² at 1.57 Å, Ta–O 3.6 per nm² at 2.16–2.29 Å, B–Tb 3.6 per nm² at 3.05–3.16 Å, Ta–Tb 3.6 per nm² at 3.43–3.76 Å", "structure": {"cell_A": [[6.04, 6.882, 0.0], [-6.04, 6.882, 0.0], [0.0, 0.0, 46.08]], "symbols": "O O Tb Tb P P O O O O O O O O Tb Tb P P O O O O O O O O Tb Tb P P O O O O O O O O Tb Tb P P O O O O O O O O Tb Tb P P O O O O O O O O Tb Tb P P O O O O O O O O Tb Tb P P O O O O O O O O Tb Tb P P O O O O O O O O Tb Tb P P O O O O O O O O Tb Tb P P O O O O O O O O Tb Tb P P O O O O O O O O Tb Tb P P O O O O O O B Ta B B Ta B B Ta B B Ta B B Ta B B Ta B B Ta B B Ta B B Ta B B Ta B B Ta B B Ta B B Ta B B Ta B B Ta B B Ta B B Ta B B Ta B B Ta B B Ta B B Ta B B Ta B B Ta B B Ta B B Ta B B Ta B B Ta B B Ta B B Ta B B Ta B B Ta B B Ta B B Ta B B Ta B B Ta B B Ta B", "substrate_atoms": 144, "positions_from_the_learned_potential_A": [[-0.99, 10.32, 6.97], [-0.52, 6.88, 6.97], [1.41, 6.88, 8.21], [-2.92, 10.32, 8.21], [0.02, 3.44, 8.09], [-1.53, 6.88, 8.09], [1.03, 2.25, 8.08], [-2.54, 8.07, 8.08], [1.02, 4.63, 8.08], [3.5, 5.69, 8.08], [-0.64, 6.88, 9.38], [-0.87, 10.32, 9.38], [2.04, 6.88, 10.39], [2.49, 3.44, 10.39], [-1.49, 10.32, 11.59], [6.02, 6.88, 11.59], [-3.03, 6.88, 11.59], [1.52, 3.44, 11.59], [3.97, 5.68, 11.59], [0.56, 4.65, 11.59], [-2.07, 8.09, 11.59], [0.56, 2.23, 11.59], [2.47, 3.44, 12.8], [2.06, 6.88, 12.8], [-0.96, 10.32, 13.83], [-0.55, 6.88, 13.83], [-4.53, 6.88, 15.03], [3.02, 3.44, 15.03], [0.0, 3.44, 15.03], [-1.51, 6.88, 15.03], [0.96, 2.24, 15.03], [-2.47, 8.09, 15.03], [0.96, 4.65, 15.03], [3.57, 5.68, 15.03], [-0.55, 6.88, 16.24], [-0.96, 10.32, 16.24], [-3.98, 6.88, 17.27], [2.47, 3.44, 17.27], [-1.51, 10.32, 18.48], [0.0, 0.0, 18.48], [-3.02, 6.88, 18.48], [1.51, 3.44, 18.48], [3.98, 5.68, 18.48], [0.55, 4.65, 18.48], [-2.06, 8.09, 18.48], [0.55, 2.24, 18.48], [2.47, 3.44, 19.68], [2.06, 6.88, 19.68], [-0.96, 10.32, 20.71], [-0.55, 6.88, 20.71], [-4.52, 6.88, 21.86], [3.02, 3.44, 21.86], [-0.01, 3.44, 21.92], [-1.5, 6.89, 21.93], [0.95, 2.24, 21.94], [-2.47, 8.09, 21.93], [0.95, 4.65, 21.93], [3.57, 5.68, 21.93], [-0.52, 6.93, 23.13], [-0.99, 10.31, 23.12], [-3.98, 6.88, 24.12], [2.44, 3.5, 24.11], [-1.61, 10.36, 25.34], [-5.98, 6.88, 25.3], [-2.94, 6.75, 25.24], [1.47, 3.45, 25.3], [3.95, 5.77, 25.36], [0.52, 4.65, 25.41], [-2.08, 8.02, 25.36], [0.54, 2.24, 25.29], [2.46, 3.42, 26.48], [2.24, 7.42, 26.48], [-0.99, 3.44, 6.97], [5.52, 6.88, 6.97], [-4.63, 6.88, 8.21], [-2.92, 3.44, 8.21], [0.02, 10.32, 8.09], [4.51, 6.88, 8.09], [1.03, 9.14, 8.08], [3.5, 8.07, 8.08], [1.02, 11.51, 8.08], [-2.54, 5.69, 8.08], [5.4, 6.88, 9.38], [-0.87, 3.44, 9.38], [-4.0, 6.88, 10.39], [2.49, 10.33, 10.39], [-1.49, 3.44, 11.59], [-0.02, 6.88, 11.59], [3.01, 6.88, 11.59], [1.52, 10.32, 11.59], [-2.07, 5.68, 11.59], [0.56, 11.53, 11.59], [3.97, 8.09, 11.59], [0.56, 9.12, 11.59], [2.47, 10.32, 12.8], [-3.98, 6.88, 12.8], [-0.96, 3.44, 13.83], [5.49, 6.88, 13.83], [1.51, 6.88, 15.03], [-3.02, 3.44, 15.03], [0.0, 10.32, 15.03], [4.53, 6.88, 15.03], [0.96, 9.12, 15.03], [3.57, 8.09, 15.03], [0.96, 11.53, 15.03], [-2.47, 5.68, 15.03], [5.49, 6.88, 16.24], [-0.96, 3.44, 16.24], [2.06, 6.88, 17.27], [2.47, 10.32, 17.27], [-1.51, 3.44, 18.48], [0.0, 6.88, 18.48], [3.02, 6.88, 18.48], [1.51, 10.32, 18.48], [-2.06, 5.68, 18.48], [0.55, 11.53, 18.48], [3.98, 8.09, 18.48], [0.55, 9.12, 18.48], [2.47, 10.32, 19.68], [-3.98, 6.88, 19.68], [-0.96, 3.44, 20.71], [5.49, 6.88, 20.71], [1.5, 6.88, 21.88], [-3.01, 3.44, 21.87], [-0.01, 10.32, 21.92], [4.54, 6.87, 21.92], [0.96, 9.12, 21.93], [3.58, 8.08, 21.95], [0.96, 11.52, 21.94], [-2.45, 5.68, 21.95], [5.53, 6.84, 23.11], [-0.97, 3.45, 23.14], [2.01, 6.89, 24.16], [2.42, 10.29, 24.16], [-1.53, 3.42, 25.37], [0.03, 6.91, 25.41], [3.09, 7.03, 25.25], [1.36, 10.35, 25.25], [-1.91, 5.63, 25.06], [0.41, 11.54, 25.19], [4.12, 8.14, 25.02], [0.4, 9.15, 25.35], [2.26, 10.41, 26.52], [-3.81, 6.39, 26.45], [1.99, 6.39, 39.11], [1.11, 8.66, 38.72], [0.25, 6.36, 38.82], [-0.15, 5.31, 37.11], [2.01, 6.46, 36.74], [1.16, 4.18, 36.43], [0.75, 7.69, 35.05], [-0.11, 5.42, 34.71], [2.06, 6.59, 34.37], [1.66, 5.53, 33.0], [0.81, 7.85, 32.65], [-0.05, 5.58, 32.31], [2.57, 7.94, 30.94], [1.73, 5.66, 30.66], [0.88, 7.98, 30.24], [0.46, 6.93, 28.74], [2.64, 8.0, 28.59], [1.73, 5.73, 28.36], [-4.05, 8.69, 39.11], [1.11, 4.07, 38.72], [0.25, 1.77, 38.82], [-0.15, 0.72, 37.11], [-4.03, 8.75, 36.74], [-4.88, 6.48, 36.43], [0.75, 3.1, 35.05], [-0.11, 0.83, 34.71], [-3.98, 8.88, 34.37], [-4.38, 7.82, 33.0], [0.81, 3.27, 32.66], [-0.05, 0.99, 32.32], [2.57, 3.35, 30.95], [-4.32, 7.96, 30.66], [0.86, 3.38, 30.27], [0.45, 2.35, 28.73], [2.6, 3.5, 28.59], [-4.32, 8.1, 28.36], [-1.03, 7.54, 39.11], [-1.91, 9.81, 38.72], [-2.77, 7.5, 38.82], [-3.17, 6.46, 37.11], [-1.01, 7.61, 36.74], [-1.86, 5.33, 36.43], [-2.27, 8.84, 35.05], [-3.13, 6.57, 34.71], [-0.96, 7.73, 34.37], [-1.36, 6.68, 33.0], [-2.2, 8.99, 32.65], [-3.06, 6.72, 32.32], [-0.44, 9.1, 30.94], [-1.31, 6.83, 30.59], [-2.17, 9.13, 30.24], [-2.55, 8.11, 28.71], [-0.4, 9.23, 28.66], [-1.23, 6.97, 28.21], [-1.03, 2.95, 39.11], [-1.91, 5.22, 38.72], [3.27, 9.8, 38.82], [2.87, 8.75, 37.11], [-1.01, 3.02, 36.74], [4.18, 7.62, 36.43], [-2.27, 4.25, 35.05], [2.91, 8.86, 34.71], [-0.96, 3.15, 34.37], [-1.36, 2.09, 33.0], [-2.21, 4.41, 32.65], [2.98, 9.02, 32.31], [-0.46, 4.51, 30.94], [-1.32, 2.24, 30.59], [-2.18, 4.55, 30.23], [-2.54, 3.5, 28.78], [-0.38, 4.65, 28.66], [-1.25, 2.37, 28.19], [-1.03, 12.13, 39.11], [4.13, 7.51, 38.72], [3.27, 5.21, 38.82], [2.87, 4.17, 37.11], [-1.01, 12.2, 36.74], [-1.86, 9.92, 36.43], [3.77, 6.54, 35.05], [2.91, 4.27, 34.71], [-0.96, 12.32, 34.37], [-1.36, 11.27, 33.0], [3.83, 6.7, 32.66], [2.98, 4.42, 32.32], [5.59, 6.79, 30.95], [-1.31, 11.4, 30.6], [3.87, 6.82, 30.26], [3.5, 5.76, 28.72], [5.64, 6.94, 28.7], [-1.22, 11.53, 28.2], [1.99, 10.98, 39.11], [-4.93, 6.36, 38.72], [0.25, 10.94, 38.82], [-0.15, 9.9, 37.11], [2.01, 11.05, 36.74], [1.16, 8.77, 36.43], [0.75, 12.28, 35.05], [-0.11, 10.01, 34.71], [2.06, 11.18, 34.37], [1.66, 10.12, 33.0], [0.82, 12.44, 32.65], [-0.04, 10.17, 32.3], [-3.47, 5.65, 30.94], [1.74, 10.24, 30.6], [0.88, 12.53, 30.24], [0.5, 11.53, 28.66], [-3.43, 5.88, 28.58], [1.85, 10.43, 28.02]], "relaxed_positions_A": [[-0.99, 10.32, 6.97], [-0.52, 6.88, 6.97], [1.41, 6.88, 8.21], [-2.92, 10.32, 8.21], [0.02, 3.44, 8.09], [-1.53, 6.88, 8.09], [1.03, 2.25, 8.08], [-2.54, 8.07, 8.08], [1.02, 4.63, 8.08], [3.5, 5.69, 8.08], [-0.64, 6.88, 9.38], [-0.87, 10.32, 9.38], [2.04, 6.88, 10.39], [2.49, 3.44, 10.39], [-1.49, 10.32, 11.59], [6.02, 6.88, 11.59], [-3.03, 6.88, 11.59], [1.52, 3.44, 11.59], [3.97, 5.68, 11.59], [0.56, 4.65, 11.59], [-2.07, 8.09, 11.59], [0.56, 2.23, 11.59], [2.47, 3.44, 12.8], [2.06, 6.88, 12.8], [-0.96, 10.32, 13.83], [-0.55, 6.88, 13.83], [-4.53, 6.88, 15.03], [3.02, 3.44, 15.03], [0.0, 3.44, 15.03], [-1.51, 6.88, 15.03], [0.96, 2.24, 15.03], [-2.47, 8.09, 15.03], [0.96, 4.65, 15.03], [3.57, 5.68, 15.03], [-0.55, 6.88, 16.24], [-0.96, 10.32, 16.24], [-3.98, 6.88, 17.27], [2.47, 3.44, 17.27], [-1.51, 10.32, 18.48], [0.0, 0.0, 18.48], [-3.02, 6.88, 18.48], [1.51, 3.44, 18.48], [3.98, 5.68, 18.48], [0.55, 4.65, 18.48], [-2.06, 8.09, 18.48], [0.55, 2.24, 18.48], [2.47, 3.44, 19.68], [2.06, 6.88, 19.68], [-0.96, 10.32, 20.71], [-0.55, 6.88, 20.71], [-4.52, 6.88, 21.91], [3.01, 3.44, 21.9], [-0.01, 3.44, 21.93], [-1.49, 6.89, 21.94], [0.95, 2.23, 21.93], [-2.46, 8.09, 21.92], [0.95, 4.65, 21.92], [3.57, 5.67, 21.93], [-0.52, 6.93, 23.14], [-0.99, 10.32, 23.12], [-3.96, 6.89, 24.14], [2.44, 3.49, 24.15], [-1.6, 10.37, 25.35], [-5.96, 6.88, 25.38], [-2.93, 6.75, 25.29], [1.49, 3.45, 25.35], [3.96, 5.77, 25.42], [0.53, 4.65, 25.42], [-2.07, 8.02, 25.42], [0.56, 2.24, 25.36], [2.47, 3.44, 26.53], [2.23, 7.43, 26.49], [-0.99, 3.44, 6.97], [5.52, 6.88, 6.97], [-4.63, 6.88, 8.21], [-2.92, 3.44, 8.21], [0.02, 10.32, 8.09], [4.51, 6.88, 8.09], [1.03, 9.14, 8.08], [3.5, 8.07, 8.08], [1.02, 11.51, 8.08], [-2.54, 5.69, 8.08], [5.4, 6.88, 9.38], [-0.87, 3.44, 9.38], [-4.0, 6.88, 10.39], [2.49, 10.33, 10.39], [-1.49, 3.44, 11.59], [-0.02, 6.88, 11.59], [3.01, 6.88, 11.59], [1.52, 10.32, 11.59], [-2.07, 5.68, 11.59], [0.56, 11.53, 11.59], [3.97, 8.09, 11.59], [0.56, 9.12, 11.59], [2.47, 10.32, 12.8], [-3.98, 6.88, 12.8], [-0.96, 3.44, 13.83], [5.49, 6.88, 13.83], [1.51, 6.88, 15.03], [-3.02, 3.44, 15.03], [0.0, 10.32, 15.03], [4.53, 6.88, 15.03], [0.96, 9.12, 15.03], [3.57, 8.09, 15.03], [0.96, 11.53, 15.03], [-2.47, 5.68, 15.03], [5.49, 6.88, 16.24], [-0.96, 3.44, 16.24], [2.06, 6.88, 17.27], [2.47, 10.32, 17.27], [-1.51, 3.44, 18.48], [0.0, 6.88, 18.48], [3.02, 6.88, 18.48], [1.51, 10.32, 18.48], [-2.06, 5.68, 18.48], [0.55, 11.53, 18.48], [3.98, 8.09, 18.48], [0.55, 9.12, 18.48], [2.47, 10.32, 19.68], [-3.98, 6.88, 19.68], [-0.96, 3.44, 20.71], [5.49, 6.88, 20.71], [1.51, 6.88, 21.92], [-3.01, 3.44, 21.91], [-0.01, 10.32, 21.92], [4.54, 6.87, 21.93], [0.96, 9.12, 21.93], [3.59, 8.08, 21.95], [0.96, 11.52, 21.93], [-2.45, 5.68, 21.95], [5.53, 6.83, 23.12], [-0.96, 3.44, 23.14], [2.03, 6.87, 24.17], [2.44, 10.3, 24.16], [-1.53, 3.42, 25.42], [0.05, 6.91, 25.49], [3.09, 7.03, 25.28], [1.37, 10.34, 25.26], [-1.9, 5.63, 25.1], [0.43, 11.54, 25.2], [4.12, 8.14, 25.03], [0.41, 9.15, 25.28], [2.26, 10.37, 26.53], [-3.82, 6.39, 26.48], [1.96, 6.43, 39.19], [1.09, 8.69, 38.8], [0.22, 6.39, 38.91], [-0.17, 5.35, 37.19], [1.99, 6.5, 36.83], [1.13, 4.22, 36.52], [0.73, 7.73, 35.14], [-0.13, 5.45, 34.8], [2.04, 6.62, 34.45], [1.64, 5.57, 33.08], [0.78, 7.87, 32.75], [-0.08, 5.6, 32.4], [2.54, 7.95, 31.04], [1.7, 5.67, 30.76], [0.85, 7.99, 30.32], [0.43, 6.92, 28.74], [2.57, 7.99, 28.68], [1.69, 5.73, 28.43], [-4.08, 8.72, 39.19], [1.09, 4.11, 38.8], [0.22, 1.8, 38.91], [-0.17, 0.76, 37.19], [-4.05, 8.79, 36.83], [-4.91, 6.51, 36.52], [0.73, 3.14, 35.14], [-0.13, 0.87, 34.8], [-4.0, 8.92, 34.45], [-4.4, 7.86, 33.08], [0.77, 3.28, 32.76], [-0.08, 1.01, 32.4], [2.54, 3.37, 31.04], [-4.35, 7.96, 30.75], [0.83, 3.39, 30.35], [0.42, 2.35, 28.74], [2.55, 3.47, 28.68], [-4.34, 8.1, 28.42], [-1.06, 7.57, 39.19], [-1.93, 9.84, 38.8], [-2.8, 7.54, 38.91], [-3.19, 6.5, 37.19], [-1.03, 7.64, 36.83], [-1.89, 5.36, 36.52], [-2.29, 8.87, 35.14], [-3.15, 6.6, 34.8], [-0.98, 7.77, 34.45], [-1.38, 6.71, 33.08], [-2.22, 9.01, 32.75], [-3.09, 6.74, 32.4], [-0.48, 9.11, 31.01], [-1.35, 6.82, 30.7], [-2.2, 9.13, 30.33], [-2.6, 8.1, 28.75], [-0.43, 9.23, 28.74], [-1.27, 6.96, 28.3], [-1.06, 2.99, 39.19], [-1.93, 5.25, 38.8], [3.24, 9.83, 38.91], [2.85, 8.79, 37.19], [-1.03, 3.05, 36.83], [4.15, 7.66, 36.52], [-2.29, 4.29, 35.14], [2.89, 8.9, 34.8], [-0.98, 3.18, 34.45], [-1.38, 2.13, 33.08], [-2.23, 4.43, 32.75], [2.95, 9.04, 32.4], [-0.49, 4.52, 31.01], [-1.37, 2.24, 30.69], [-2.22, 4.55, 30.31], [-2.59, 3.49, 28.82], [-0.41, 4.64, 28.75], [-1.28, 2.37, 28.27], [-1.06, 12.16, 39.19], [4.11, 7.55, 38.8], [3.24, 5.24, 38.91], [2.85, 4.2, 37.19], [-1.03, 12.23, 36.83], [-1.89, 9.95, 36.52], [3.75, 6.58, 35.14], [2.89, 4.31, 34.8], [-0.98, 12.36, 34.45], [-1.38, 11.3, 33.08], [3.82, 6.72, 32.74], [2.96, 4.44, 32.4], [5.56, 6.82, 31.01], [-1.34, 11.41, 30.69], [3.83, 6.83, 30.33], [3.45, 5.75, 28.75], [5.6, 6.94, 28.77], [-1.26, 11.51, 28.28], [1.96, 11.02, 39.19], [-4.95, 6.4, 38.8], [0.22, 10.98, 38.91], [-0.17, 9.94, 37.19], [1.99, 11.08, 36.83], [1.13, 8.81, 36.52], [0.73, 12.32, 35.14], [-0.13, 10.04, 34.8], [2.04, 11.21, 34.45], [1.64, 10.15, 33.08], [0.78, 12.46, 32.74], [-0.07, 10.19, 32.39], [-3.5, 5.66, 31.03], [1.7, 10.27, 30.72], [0.85, 12.54, 30.3], [0.46, 11.51, 28.66], [-3.48, 5.84, 28.67], [1.82, 10.43, 28.04]], "largest_force_eV_per_A": 0.027}, "run_times": ["structure search with the learned potential PET-MAD and D3 (252 atoms): 526 s on 16 vCPUs (Intel Xeon).", "r²SCAN+rVV10 potentials and edges of a bulk crystal in our DFT code (12 atoms): 5 s on 16 vCPUs (AMD EPYC).", "HSE06 band edges of a bulk crystal in our DFT code (12 atoms): 36 s on 16 vCPUs (AMD EPYC).", "r²SCAN+rVV10 relaxation of a slab in our DFT code, 3 runs (108 to 252 atoms): 74 to 1,223 s each on 16 vCPUs (AMD EPYC).", "r²SCAN+rVV10 single point of a slab in our DFT code (252 atoms): 334 s on 60 vCPUs (Intel Xeon).", "r²SCAN+rVV10 single point of a slab in our DFT code, 2 runs (108 to 144 atoms): 36 to 99 s each on 16 vCPUs (AMD EPYC)."]}